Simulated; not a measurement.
{"title": "Diffusion of Sn through TiC, as an interstitial", "series": ["Guests in TiC, between the sites", "Sn in conducting carbides, between the sites"], "method": "Plane-wave PAW DFT in our DFT code, in a neutral periodic cell of the ideal crystal, of fixed size, at 0 K, with no zero-point energy or spin–orbit coupling. The learned potentials PET-MAD-S 1.6 and PET-OMat-S 1.0 proposed starting structures, and give none of the values. r²SCAN relaxed them with quicker settings: a 2×2×2 k-mesh, a smearing of 0.2 eV, coarser grids, larger cores for a host's late metals, and plane waves that fade out around 390 eV. r²SCAN's energies are single points at those structures, on a 6×6×6 mesh (interpolated from a coarser one) with that cutoff at 390 eV and a search for lower electronic and magnetic states, and are extrapolated from a smearing of 0.1 eV to none. PBEsol, RPBE and optB86b-vdW gave single points on the coarse mesh, with spin only where r²SCAN has moments and with those structures stretched to each one's own lattice, and take r²SCAN's correction for the mesh.", "search": "As the barrier was high, each potential led a search of its own. In the one that is kept, the potential found 20 forms and tried 106 paths between them. Over both, r²SCAN made 57 relaxations, screened the saddles that could matter by single points, and made 29 climbing-image elastic bands, from bent starts. No saddle's vibrations were calculated. The search lets the guest push out a host atom that stays near, but adds no other defect to the ideal crystal. This is diffusion through the perfect lattice, while in a real film grain boundaries are often much faster.", "definitions": "The migration barrier is the highest saddle of the lowest path found on which the guest can travel without end, over the defect's lowest form. The highest saddle over the guest's own element is the solution energy plus the barrier. The guest comes from white (β) Sn. The host's formation energy takes its carbon from diamond. A relaxation volume is by how much the defect would swell a free crystal, and directions are on the conventional cell's three axes.", "known_errors": "Interstitials' barriers in compounds haven't been checked against measurements. In tests, a final mesh 1.6 times as dense moved 9 barriers by 0.01 eV on average (0.4% of their size, and 0.03 eV at most), and 21 vacancies' formation energies by 0.03 eV on average (1.4% of their size, and 0.13 eV at most). Cells of twice the size moved 14 barriers by 0.09 eV on average (3.0% of their size, and 0.39 eV at most), and 12 vacancies' formation energies by 0.07 eV on average (2.3% of their size, and 0.29 eV at most). VASP in our DFT code's place moved 7 barriers by 0.01 eV on average (0.3% of their size, and 0.02 eV at most), and 4 vacancies' formation energies by 0.01 eV on average (0.3% of their size, and 0.02 eV at most). The search can miss a lower path or form. Of 53 routes that a test searched again, twice as hard and with other potentials, 4 ended with a saddle or a resting form over 0.1 eV lower, and 2 with one that much higher, by up to 23% of the barrier. ", "host": {"name": "TiC", "structure": "rock salt", "space_group": "Fm-3m (225)", "r²SCAN lattice constants, Å": [4.328, 4.328, 4.328], "r²SCAN bulk modulus, GPa": 263, "supercell": "128 sites, at least 12.24 Å from their images", "formation energy, eV per atom": {"r²SCAN": -1.04, "PBEsol": -0.93, "RPBE": -0.88, "optB86b-vdW": -0.97}, "r²SCAN mean Bader charges, e": {"Ti": 1.79, "C": -1.79}, "r²SCAN chemical potentials, in eV from the pure elements'": {"Ti-rich (where C vacancies cost nothing)": {"Ti": -1.29, "C": -0.8}, "C-rich": {"Ti": -2.09, "C": 0.0}}}, "values": {"migration barrier, eV": {"r²SCAN": 4.56, "PBEsol": 5.14, "RPBE": 4.67, "optB86b-vdW": 4.83}, "solution energy, eV": {"r²SCAN": 9.6, "PBEsol": 9.05, "RPBE": 9.03, "optB86b-vdW": 9.25}, "highest saddle over the guest's own element, eV": {"r²SCAN": 14.16, "PBEsol": 14.19, "RPBE": 13.7, "optB86b-vdW": 14.08}, "directions": "That barrier is for travel in all three dimensions.", "with the guest never resting on a host atom's site": {"lowest such form over the lowest of all, eV": {"r²SCAN": 3.05, "PBEsol": 3.82, "RPBE": 3.32, "optB86b-vdW": 3.51}, "migration barrier from that form, eV": {"r²SCAN": 1.51, "PBEsol": 1.33, "RPBE": 1.35, "optB86b-vdW": 1.32}}, "agreement": "r²SCAN, PBEsol, RPBE and optB86b-vdW put the migration barrier from 4.56 to 5.14 eV, a spread of 13% of r²SCAN's value."}, "rates": {"about": "Each is log₁₀ of a rate in s⁻¹, as ν exp(−E/kT) with that functional's energy. ν is 3.7 THz, the frequency in a sine-shaped well of the limiting hop's r²SCAN height, length and mass. That leaves out the entropy and the number of equivalent hops, which can add two or more decades, and an error of 0.1 eV is 0.75 decades at 400 °C.", "one interstitial's passages over the highest saddle": {"100 °C": {"r²SCAN": -49.0, "PBEsol": -56.9, "RPBE": -50.5, "optB86b-vdW": -52.7}, "400 °C": {"r²SCAN": -21.6, "PBEsol": -25.9, "RPBE": -22.4, "optB86b-vdW": -23.6}, "800 °C": {"r²SCAN": -8.9, "PBEsol": -11.6, "RPBE": -9.4, "optB86b-vdW": -10.1}}}, "the lowest form, in r²SCAN": {"form": "The guest is on a site of C, 0.09 Å from its centre. An atom of C (2.2 Å from the guest) lies off the sites, 1.48 Å from an atom of C.", "guest's nearest atoms' distances, Å": {"C": [2.15], "Ti": [2.42, 2.42, 2.44, 2.5, 2.5, 2.55]}, "guest's Bader charge, e": -0.01, "guest's Bader volume, Å³": 16.7, "guest's moment, μB": 0.0, "relaxation volume, Å³": 26.2, "atoms around the guest (x y z from it, Å)": "C 1.06 -1.54 -1.06; Ti -2.42 -0.02 -0.05; Ti 0.06 -0.01 2.42; Ti 0.08 2.44 -0.07; Ti 0.13 0.05 -2.49; Ti 2.50 0.05 -0.12; Ti -0.16 -2.54 0.16; C 2.10 -2.15 -0.19; C -2.13 -0.01 2.13; C 0.20 -2.16 -2.10; C -2.11 2.16 -0.06; C 0.06 2.17 2.12; C -2.10 -0.01 -2.23; C 2.23 -0.01 2.10; C -2.17 -2.20 -0.04; C 0.04 -2.20 2.17; C 0.07 2.17 -2.24; C 2.25 2.17 -0.07; C 2.34 0.06 -2.34"}, "the highest saddle, in r²SCAN": {"on a hop in which": "the guest moves 2.13 Å", "guest's nearest atoms' distances, Å": {"C": [1.96, 1.96, 2.26, 2.47], "Ti": [2.23, 2.37]}, "guest's Bader charge, e": 1.07, "guest's Bader volume, Å³": 12.1, "guest's moment, μB": 0.0, "relaxation volume, Å³": 30.6, "atoms around the guest (x y z from it, Å)": "C 1.71 0.13 -0.95; C -0.95 0.13 1.71; Ti -1.57 0.18 -1.57; C -0.87 -1.89 -0.87; Ti 1.67 0.15 1.67; C -0.86 2.15 -0.86; Ti 1.49 -2.08 -0.84; Ti -0.84 -2.08 1.49; C 1.40 -2.01 1.40; Ti -0.82 2.29 1.44; Ti 1.44 2.29 -0.82; C 1.39 2.26 1.39; C -0.72 0.12 -3.26; C -3.26 0.12 -0.72; Ti 1.42 0.12 -3.04; Ti -3.04 0.12 1.42"}, "path": {"about": "Energies here are r²SCAN's with the quicker settings, over form A, which is the lowest with the final ones. These hops can be repeated without end, and each round advances the guest by 1.53 Å along [0 1 1] on average.", "forms": {"A": {"energy, eV": 0.0, "form": "The guest is on a site of C, 0.09 Å from its centre. An atom of C (2.2 Å from the guest) lies off the sites, 1.48 Å from an atom of C."}, "B": {"energy, eV": 3.02, "form": "The guest lies off the sites, 1.85 Å from the nearest."}}, "hops": [{"from": "B", "to": "B", "in which": "the guest moves 2.13 Å", "top, eV": 4.53}]}, "run_times": ["r²SCAN relaxation of the perfect supercell, in our DFT code (128 atoms): 61 s on 16 vCPUs (AMD EPYC).", "r²SCAN single points at the full cutoff, on the fine mesh with a search for lower electronic states, and on the coarse mesh, in our DFT code, 6 runs (128 to 129 atoms): 280 to 1,797 s each on 32 vCPUs (AMD EPYC, AMD EPYC 9755, Intel Xeon).", "single points in PBEsol, RPBE, optB86b-vdW, in our DFT code, 2 runs (128 to 129 atoms): 114 to 1,677 s each on 8 vCPUs (AMD EPYC, Intel Xeon).", "relaxations of a reference crystal or molecule in each functional, in our DFT code, 8 runs (2 to 8 atoms): 4 to 49 s each on 8 vCPUs (AMD EPYC).", "a search for forms and paths with the learned potential PET-OMat-S 1.0, which only proposes structures, 2 runs (129 atoms): 1,364 to 1,593 s each on 8 vCPUs (AMD EPYC, Intel Xeon).", "a stretch of the search for the lowest path, which is many r²SCAN relaxations and elastic bands, in our DFT code, 7 runs (129 atoms): 1,375 to 3,110 s each on 16 vCPUs (AMD EPYC, Intel Xeon).", "a search for forms and paths with the learned potential PET-MAD-S 1.6, which only proposes structures (129 atoms): 4,911 s on 8 vCPUs (AMD EPYC)."]}